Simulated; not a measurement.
{"title": "Electromigration barriers: the divacancy in AuAl2", "crystal": {"formula": "AuAl2", "structure": "fluorite", "space group": "Fm-3m (225)", "r²SCAN conventional cell's edges in Å, and its angles": [6.012, 6.012, 6.012, 90.0, 90.0, 90.0]}, "method": "Plane-wave PAW DFT in our DFT code, in a periodic cell of 96 sites, at the perfect crystal's lattice at 0 K, with no spin–orbit coupling or zero-point energy. The learned potential PET-MAD proposed the starting structures, and gives none of the values. Structures and vibrations are r²SCAN's, without spin, with 0.25 eV of Gaussian smearing and k-points about 0.26 Å⁻¹ apart. Energies are single points on an interpolated mesh that is three times as fine, extrapolated from 0.15 eV of smearing to none, each with a search for lower electronic and magnetic states at 0.37 Å⁻¹. PBEsol and RPBE take those structures, scaled to their own volumes of the crystal. The smooth cutoff's middle is 420 eV in r²SCAN and 360 eV in the others. Each energy is corrected to zero pressure, by r²SCAN's stress and bulk modulus. The vibrations of form 2 were run separately, in 3 minutes on an H100, and aren't among its listed runs.", "lab_check": "This method missed its lab check. The main method differed from the measured values of 12 energies of vacancies' formation and migration by 12% on average; 5 elements' activation energies of self-diffusion by 3% on average; 5 elements' diffusion coefficients at high temperatures by a factor of 6.9 on average (all too low); 7 tracers' activation energies in compounds by 27% on average (5 too high); and 4 tracers' diffusion coefficients in compounds by a factor of 110 on average (all too low). Those are in Al, Co, Cu, Mo, MoSi2, Ni2Si, Ni3Al, NiAl, TiAl and W, and we found no firm value for Ru, Rh or Ir. Only the compounds' tracers were outside our limits. Compounds were taken as exactly stoichiometric, though a slight excess of one element can move their energies by more than these misses.", "our_tests": "In r²SCAN, in five or six crystals of high symmetry, cells of over twice the size moved 24 single defects' formation energies by 2% on average (0.13 eV at most), and 10 vacancies' barriers by 2% (0.08 eV). One of those cells' 9 searches for an interstitial missed its lowest form, by 0.2 eV. Denser k-points moved such energies by under 1% on average, and prefactors by up to threefold. A second search, on another potential, repeated 20 of 20 defects' barriers, and VASP's single points differed on 13 by under 1% on average (0.04 eV at most). A search can still miss a lower form or route. ", "about": "As this defect travels it carries 1 Al atom the other way and 1 Au atom the other way. A migration barrier is the highest saddle of the lowest route found on which the defect advances without end, over the lowest form that has the same atoms, which needn't lie on that route. How much it carries depends on its number too, so the activation energy adds its formation energy, with atoms taken from or given to the bulk. That is an effective energy at 300 °C, with the chemical potentials that the bulk's single defects set at the exact composition. Rates are from classical harmonic transition-state theory, with the forms in equilibrium with each other, and are poor for barriers under about 0.15 eV. All methods use r²SCAN's vibrations of all the free atoms, in which any mode under 1.0 THz counts as that, but for a saddle's unstable one. Diffusion is that of a walk on the listed hops. A hop with no prefactor of its own takes that of r²SCAN's limiting one, and a form with no vibrations of its own takes the entropy of r²SCAN's lowest. The walk's count of parallel paths can be threefold off. The temperatures stand for a working chip, an accelerated test and the hottest step in making its wiring, at zero pressure. The current's force isn't calculated here. Lengths are in Å, volumes in Å³, charges in e and moments in μB. Bader charges are rough, and are left out where the program found their basins unstable.", "search": {"about": "The potential tried hops of near atoms of either element into an empty site, and of two in a chain where one alone fell back. The defect had to stay within about 5 Å across, with at most three further misplaced atoms or empty sites. It sought no saddle over 7 eV. r²SCAN screened the likely hops by single points, and refined the lowest routes by climbing-image elastic bands.", "on the potential": {"forms": 42, "elastic bands": 219}, "in r²SCAN": {"single points": 25, "relaxations": 5, "elastic bands": 5}}, "effective formation energy of its lowest form, eV": {"r²SCAN": 3.52, "PBEsol": 3.36, "RPBE": 2.91, "spread": "0.61 eV, or 19% of their mean size"}, "binding energy of form 1 against its parts far apart (Al vacancy and Au vacancy), in eV, positive if bound": {"r²SCAN": 0.25, "PBEsol": 0.2, "RPBE": 0.12}, "supercell": [[0.0, 12.0242, 0.0], [0.0, 0.0, 12.0242], [12.0242, 0.0, 0.0]], "perfect crystal, in r²SCAN": {"Al": {"mean Bader charge": 1.91, "mean Bader volume": 7.7}, "Au": {"mean Bader charge": -3.81, "mean Bader volume": 39.0}}, "forms, with energies over each method's lowest": [{"form": 1, "energy, eV": {"r²SCAN": 0.0, "PBEsol": 0.0, "RPBE": 0.0}, "in r²SCAN": {"parts": [{"part": "Al vacancy", "neighbours": {"Au": "3 at 2.59", "Al": "6 at 2.99"}, "neighbours in the perfect cell": {"Au": "4 at 2.60", "Al": "6 at 3.01"}, "neighbours' mean Bader charges": {"Au": -3.28, "Al": 1.67}}, {"part": "Au vacancy", "neighbours": {"Al": "3 at 2.48, 1 at 2.50, 3 at 2.58"}, "neighbours in the perfect cell": {"Al": "8 at 2.60"}, "neighbours' mean Bader charges": {"Al": 1.46}}], "the parts' distances from each other": [2.6], "structure": {"elements, in order": "Al63Au31", "positions": [[10.5275, 4.5154, 4.5155], [10.5128, 4.5007, 1.5033], [1.5005, 7.5126, 4.5068], [10.5128, 1.5034, 4.5007], [1.5005, 4.5068, 7.5125], [1.4899, 1.4993, 1.4993], [4.5087, 4.5198, 4.5198], [4.5191, 4.5076, 1.4912], [7.5086, 7.5246, 4.5059], [7.5114, 7.502, 1.4993], [10.5318, 10.5209, 4.5197], [10.5197, 10.5313, 1.4913], [1.5125, 1.4965, 4.5059], [4.5192, 1.4912, 4.5075], [7.5086, 4.506, 7.5246], [7.5154, 4.5007, 4.5007], [10.5189, 7.5126, 7.5125], [10.5205, 7.5143, 4.5084], [1.5112, 10.5244, 7.5233], [7.5114, 1.4993, 7.502], [10.5319, 4.5198, 10.5209], [10.5205, 4.5085, 7.5144], [1.5112, 7.5233, 10.5244], [10.5197, 1.4913, 10.5312], [1.5124, 4.506, 1.4965], [1.5147, 7.5268, 1.4992], [4.4926, 10.5046, 4.5247], [4.5769, 10.589, 1.4292], [7.5132, 1.5011, 4.4913], [1.5023, 4.5084, 4.5084], [4.5123, 7.5234, 7.5233], [4.5115, 7.5233, 4.5066], [7.5129, 10.5103, 7.5142], [7.5034, 10.5313, 4.5074], [10.518, 1.4965, 7.5246], [1.5147, 1.4992, 7.5268], [4.4925, 4.5248, 10.5046], [4.5115, 4.5067, 7.5233], [7.5129, 7.5143, 10.5103], [7.5113, 7.5269, 7.5268], [10.5368, 10.5046, 10.5047], [10.5187, 10.5236, 7.5233], [1.5021, 1.5008, 10.5102], [4.5768, 1.4294, 10.5891], [7.5132, 4.4913, 1.501], [7.5034, 4.5075, 10.5312], [10.518, 7.5246, 1.4965], [10.5187, 7.5233, 10.5236], [1.5021, 10.5102, 1.5007], [1.5112, 10.5236, 4.5067], [4.4982, 1.5007, 7.5142], [1.4985, 7.5106, 7.5105], [4.5698, 10.582, 10.5819], [4.5003, 10.5125, 7.5149], [7.5024, 1.4905, 10.5321], [1.5111, 4.5067, 10.5236], [4.4982, 7.5142, 1.5007], [4.5003, 7.5149, 10.5124], [7.5026, 10.5322, 1.4904], [7.4413, 10.5892, 10.5893], [10.5036, 1.5011, 1.501], [1.5027, 10.5124, 10.5124], [4.5197, 1.4905, 1.4904], [9.0058, 2.9937, -0.0081], [9.0058, -0.0079, 2.9936], [0.0058, -0.0098, -0.0098], [3.0255, 2.9833, -0.013], [6.0024, 6.0179, -0.0098], [8.9952, 9.0378, -0.0129], [3.0256, -0.013, 2.9831], [6.0039, 2.9937, 2.9937], [9.0181, 6.015, 3.006], [6.0024, -0.0098, 6.0178], [9.0181, 3.006, 6.015], [8.9952, -0.013, 9.0378], [0.0019, 6.0141, 0.005], [3.0348, 9.047, -0.0018], [0.003, 3.006, 3.006], [3.017, 6.0034, 3.0034], [5.9992, 9.0378, 2.983], [0.0019, 0.0051, 6.014], [3.017, 3.0034, 6.0034], [6.0171, 6.0141, 6.014], [9.0155, 9.0291, 6.0034], [3.0348, -0.0017, 9.0469], [5.9991, 2.9832, 9.0377], [9.0155, 6.0034, 9.0291], [-0.0087, 9.029, 3.0034], [-0.0023, 6.0097, 6.0097], [3.0001, 9.0122, 6.0156], [-0.0087, 3.0034, 9.0291], [3.0001, 6.0157, 9.0122], [6.0104, 9.047, 9.047], [0.0035, 9.0122, 9.0121]]}}}, {"form": 2, "energy, eV": {"r²SCAN": 0.32, "PBEsol": 0.22, "RPBE": 0.14}, "in r²SCAN": {"parts": ["Al vacancy", "Au vacancy"], "the parts' distances from each other": [2.6], "other atoms far off any site, with that distance": [["Al", 1.43]], "its vibrations' entropy over form 1's, with thermal expansion, in k": 3.7, "its share of these defects at 300 °C": 0.09}}, {"form": 3, "energy, eV": {"r²SCAN": 0.96, "PBEsol": 0.66, "RPBE": 0.76}, "in r²SCAN": {"parts": ["Au vacancy", "Au vacancy", "Au on Al's site"], "the parts' distances from each other, from an antisite's lattice site": [4.25, 2.6, 2.6]}}], "hops, with energies likewise": [{"hop": 1, "from form": 2, "to form": 1, "moves": ["Al goes 1.64 Å, from off the sites to Al's site"], "saddle, eV": {"r²SCAN": 0.32, "PBEsol": 0.21, "RPBE": 0.14}, "note": "To within 0.15 Å, its saddle is also that of hop 2, and they share its rate in the diffusion."}, {"hop": 2, "from form": 1, "to form": 1, "moves": ["Al goes 2.98 Å along about ⟨010⟩, from Al's site to Al's site"], "saddle, eV": {"r²SCAN": 0.32, "PBEsol": 0.21, "RPBE": 0.14}, "note": "To within 0.15 Å, its saddle is also that of hop 1, and they share its rate in the diffusion."}, {"hop": 3, "from form": 3, "to form": 1, "moves": ["Au goes 2.41 Å along about ⟨11-1⟩, from Al's site to Au's site"], "saddle, eV": {"r²SCAN": 1.16, "PBEsol": 0.94, "RPBE": 0.96}, "r²SCAN Vineyard prefactor from form 1, THz": 210.0}], "directions": {"in any direction": {"the hops in one period of r²SCAN's route, each in some orientation and sense": [3, 2, 2, 3], "limiting hop": {"r²SCAN": 3, "PBEsol": 3, "RPBE": 3}, "migration barrier, eV": {"r²SCAN": 1.16, "PBEsol": 0.94, "RPBE": 0.96, "spread": "0.22 eV, or 22% of their mean size"}, "activation energy, with its formation, eV": {"r²SCAN": 4.68, "PBEsol": 4.3, "RPBE": 3.88, "spread": "0.81 eV, or 19% of their mean size"}, "r²SCAN migration volume": -7.0, "rates": {"r²SCAN unstable mode, i THz": 1.0, "r²SCAN Vineyard prefactor from form 1, in the fixed cell, THz": 210.0, "prefactor with thermal expansion, as used, THz": 28.0, "log10 of the passages over one such saddle each way, per second, over the number of defects in the lowest form": {"100 °C": {"r²SCAN": -2.2, "PBEsol": 0.8, "RPBE": 0.5, "spread": 3.0}, "300 °C": {"r²SCAN": 3.3, "PBEsol": 5.2, "RPBE": 5.0, "spread": 1.9}, "400 °C": {"r²SCAN": 4.8, "PBEsol": 6.4, "RPBE": 6.2, "spread": 1.6}}}, "log10 of the defect's own diffusion coefficient at 300 °C, in cm²/s": {"r²SCAN": -12.1, "PBEsol": -10.4, "RPBE": -11.0}, "limiting saddle, in r²SCAN": {"moving atoms": [{"element": "Au", "off the straight line": 0.17, "neighbours": {"Al": "1 at 2.52, 2 at 2.60", "Au": "2 at 3.01"}, "Bader charge": -1.42, "Bader volume": 31.4}], "structure": {"elements, in order": "Al63Au31", "positions": [[10.5264, 4.5144, 4.5111], [10.4887, 4.4766, 1.4562], [1.5017, 7.5139, 4.5064], [10.52, 1.5001, 4.4997], [1.4938, 4.5014, 7.5179], [1.515, 1.5069, 1.4981], [4.5207, 4.5014, 4.499], [4.5092, 4.5182, 1.5007], [7.5184, 7.5218, 4.4902], [7.5189, 7.5271, 1.4981], [10.5134, 10.5329, 4.499], [10.5303, 10.5213, 1.5007], [1.5097, 1.5063, 4.4902], [4.5181, 1.5024, 4.4973], [7.5046, 4.502, 7.5197], [7.5122, 4.508, 4.4997], [10.5135, 7.5059, 7.5179], [10.5199, 7.512, 4.4994], [1.5069, 10.5232, 7.5152], [7.5159, 1.5038, 7.503], [10.4962, 4.4841, 10.5735], [10.5232, 4.5112, 7.5086], [1.51, 7.5221, 10.5143], [10.4459, 1.5513, 10.5995], [1.5284, 4.5137, 1.4952], [1.5105, 7.5226, 1.4998], [4.4998, 10.5119, 4.5146], [4.5671, 10.5793, 1.4246], [7.5092, 1.4972, 4.4871], [1.4999, 4.5078, 4.4994], [4.5111, 7.519, 7.5152], [4.5168, 7.5235, 4.4997], [7.5242, 10.5221, 7.5126], [7.5145, 10.5302, 4.4972], [10.514, 1.4925, 7.5197], [1.4981, 1.5034, 7.5306], [4.5037, 4.5219, 10.5031], [4.524, 4.4935, 7.5279], [7.5123, 7.5192, 10.5051], [7.5155, 7.5103, 7.5306], [10.534, 10.5159, 10.5031], [10.5057, 10.5362, 7.5279], [1.507, 1.5002, 10.5051], [4.5347, 1.4389, 10.5675], [7.5149, 4.5027, 1.4886], [7.5634, 4.4339, 10.5994], [10.5258, 7.5405, 1.4952], [10.5224, 7.532, 10.52], [1.4992, 10.5222, 1.4859], [1.5114, 10.5289, 4.4997], [4.51, 1.5121, 7.5127], [1.5013, 7.5134, 7.5062], [4.5675, 10.5796, 10.5697], [4.5022, 10.5143, 7.5085], [7.401, 1.389, 10.617], [1.5198, 4.5103, 10.52], [4.5101, 7.5113, 1.4859], [4.5097, 7.5014, 10.5152], [7.4675, 10.6057, 1.4436], [7.451, 10.5469, 10.5675], [10.515, 1.5028, 1.4887], [1.4893, 10.5218, 10.5153], [4.5935, 1.4554, 1.4436], [8.0273, 2.015, 0.9548], [8.9942, 0.0077, 2.9717], [-0.0141, 0.0231, -0.0132], [3.0355, 2.9865, -0.0085], [6.0352, 5.998, -0.0132], [8.9985, 9.0477, -0.0085], [3.0335, -0.0049, 2.9722], [6.0197, 2.9821, 2.9717], [9.0274, 5.9961, 2.972], [6.008, -0.0041, 6.0127], [9.0166, 3.0046, 6.0053], [8.9865, 0.0308, 9.0711], [-0.0044, 6.0077, -0.0003], [3.0271, 9.0391, -0.0105], [-0.016, 3.0153, 2.972], [3.0179, 6.0138, 3.0029], [6.0072, 9.0457, 2.9722], [0.0, 0.0055, 6.007], [3.0081, 3.0047, 6.0072], [6.0176, 6.0121, 6.007], [9.0168, 9.0202, 6.0072], [3.028, -0.0038, 9.0322], [6.0429, 2.9744, 9.0711], [9.0162, 5.9765, 9.0534], [0.0017, 9.0301, 3.0029], [-0.0041, 6.008, 6.0092], [3.0046, 9.0167, 6.0076], [-0.0357, 3.0041, 9.0534], [3.0042, 6.0092, 9.0085], [6.0083, 9.0401, 9.0322], [-0.0029, 9.0163, 9.0085]]}}}}, "for reference, copper's vacancy, calculated alike": {"migration barrier, eV": {"r²SCAN": 0.81, "PBEsol": 0.82, "RPBE": 0.69}, "activation energy, with its formation, eV": {"r²SCAN": 1.96, "PBEsol": 2.07, "RPBE": 1.68}}, "run_times": ["r²SCAN relaxation of the crystal, and its stresses in each functional, in our DFT code (3 atoms): 24 s on 16 vCPUs (AMD EPYC).", "r²SCAN relaxation in our DFT code, 6 runs (94 to 96 atoms): 7 to 11 s each on one H200.", "r²SCAN single point, with a search for lower electronic states, in our DFT code, 7 runs (94 to 96 atoms): 13 to 22 s each on one H200.", "PBEsol single point, with a search for lower electronic states, in our DFT code, 7 runs (94 to 96 atoms): 10 to 18 s each on one H200.", "RPBE single point, with a search for lower electronic states, in our DFT code, 7 runs (94 to 96 atoms): 10 to 18 s each on one H200.", "r²SCAN vibrations in our DFT code, 4 runs (94 to 96 atoms): 12 to 212 s each on one H200.", "search for forms and paths on a learned potential (94 atoms): 985 s on 16 vCPUs (AMD EPYC).", "r²SCAN single points on proposed structures in our DFT code, 5 runs (94 atoms): 7 to 11 s each on one H200.", "r²SCAN climbing-image elastic band in our DFT code, 5 runs (94 atoms): 15 to 28 s each on one H200."]}